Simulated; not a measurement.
{"material": "P-1 HfZrO₄(001) [baddeleyite (001)] on Pmc2₁ AlGaN₂(100) [wurtzite (11-20)]", "family": "junctions of semiconductors and insulators", "design": {"substrate": "AlGaN2", "film": "HfZrO4", "fit": 1}, "method": "One abrupt interface between two stoichiometric slabs in vacuum, at 0 K, with the film strained to the substrate. Indices are on the axes of each space group's standard setting. Each crystal was relaxed beforehand in r²SCAN+rVV10 in VASP. The learned potential PET-MAD ranked its faces and endings, and with D3 chose the arrangement, and but for magnetic metals and some other magnets set the film's thinning and inner displacements and each slab's far face, which DFT holds as they are. r²SCAN+rVV10 in our DFT code (PAW, 480 eV, dipole correction) relaxed up to 6 Å on each side of the interface, and the same atoms of each slab alone, for up to three pairs of endings. The values are those of the pair with the highest work of separation less the cost of its two cuts, which is the potential's less what the bare slabs gain in DFT. Band edges are those of the unstrained bulk crystals in HSE06, plus any spin–orbit shift from r²SCAN in VASP, lined up by the atoms' potentials in each slab's middle, and followed to the interface along any field there.", "check_against_measurements": {"summary": "The valence offsets were compared with published measurements on 103 pairs, whatever face was measured, and the conduction offsets on 40, many of them derived from measured gaps. They were 0.91 and 0.93 eV off (root mean square). Half of the valence offsets were within 0.38 eV, but 19 missed by over 1 eV, and the worst by 3.9 eV. Sorted afterwards, those with a face that is said to be made neutral by a partly filled plane, or with a warning of a field, did no better than predicting no change, and those with a gap of over 6 eV were about 1.2 eV off. The work and the dipole are unchecked. About a fifth of the library was added after this comparison: most of its magnets, ordered alloys and semimetals, every crystal of over 24 atoms, and those with Pr, Nd or a noble gas.", "properties": {"valence offset": {"bar": "missed, with a mean error in a change of 0.92 eV, against a bar of 0.35 and 1.76 for predicting no change", "least_change_taken_as_resolved": "0.95 eV"}, "conduction offset": {"bar": "missed, with a mean error in a change of 0.70 eV, against a bar of 0.35 and 1.42 for predicting no change", "least_change_taken_as_resolved": "0.95 eV"}}}, "warnings": ["Under this face, AlGaN₂'s ordered cell has planes with unlike shares of Ga and Al, where a random alloy's are alike. So its bare levels and the values belong to this ordering and ending, and needn't be the alloy's.", "AlGaN₂ is a small ordered cell, which stands for a crystal whose mixed atoms are usually disordered. Its gap and band edges may differ from a random one's by a few tenths of an eV.", "HfZrO₄ is a small ordered cell, which stands for a crystal whose mixed atoms are usually disordered. Its gap and band edges may differ from a random one's by a few tenths of an eV.", "Nothing tests how far the two crystals would react in time, or whether this interface could be grown. Other faces, endings or oxygen contents can give very different values."], "caution": "Some of these results are doubtful; see the notes after them.", "substrate": {"formula": "AlGaN2", "space_group": "Pmc2_1", "lattice_lengths_A": [3.141, 5.435, 5.088], "face": "(100)", "cells_in_the_ending": 1, "outer_planes_before_relaxing": "Al₂N₂, Ga₂N₂ at 1.6 Å", "on_the_relaxed_bare_face": "each element's outermost atom lies at a depth of 0.0 Å for N, 0.2 Å for Al and 1.5 Å for Ga", "hse06_gap_eV": 4.39, "r2scan_rvv10_gap_without_spin_orbit_coupling_eV": 3.55, "spin_orbit_coupling_included": true, "bare_ionisation_energy_eV": 6.69, "bare_electron_affinity_eV": 2.3}, "film": {"formula": "HfZrO4", "space_group": "P-1", "lattice_lengths_A": [5.118, 5.194, 5.295], "face": "(001)", "cells_in_the_ending": 1, "outer_planes_before_relaxing": "O, HfO at 0.8 Å, ZrO at 1.5 Å, O₂ at 2.5 Å (the cut goes through a plane of O₂, and leaves it partly filled, with O)", "on_the_relaxed_bare_face": "each element's outermost atom lies at a depth of 0.0 Å for O, 0.9 Å for Hf and 1.1 Å for Zr", "note": "The lattice lengths are the unstrained crystal's, and the bare levels the strained film's.", "hse06_gap_eV": 5.37, "r2scan_rvv10_gap_without_spin_orbit_coupling_eV": 4.29, "spin_orbit_coupling_included": true, "bare_ionisation_energy_eV": 8.26, "bare_electron_affinity_eV": 2.89}, "fit": "1 cell of HfZrO₄(001) on 1 of AlGaN₂(100), with [100] along [001], in 27.7 Å² and 96 atoms; the film is strained by +4.7% and −0.6% in the plane and −2.0% along its normal", "values": {"valence_offset_eV": -1.08, "conduction_offset_eV": -0.1, "work_of_separation_J_per_m2": 3.62, "shortest_distance_across_A": 1.78, "interface_dipole_eV": 0.48, "alignment": "between types I and II, as the two conduction edges are nearly level"}, "standard_errors": {"work_of_separation_J_per_m2": 0.02, "valence_offset_eV": 0.01, "conduction_offset_eV": 0.01, "interface_dipole_eV": 0.03}, "definitions": {"valence_offset_eV": "The film's valence edge less the substrate's.", "conduction_offset_eV": "The film's conduction edge less the substrate's.", "work_of_separation_J_per_m2": "The energy to part the interface into two relaxed slabs, with the film still strained.", "shortest_distance_across_A": "The shortest distance between an atom of the substrate and one of the film.", "interface_dipole_eV": "How far joining raises the film's levels against the substrate's, from where a common vacuum level puts them.", "standard_errors": "Rough allowances for tied endings, a field in a slab, charge in r²SCAN's bands or a semimetal's gap on the k-mesh. They aren't statistical, and leave out the method's own error."}, "search": ["the learned potential PET-MAD, with D3's dispersion, relaxed 64 placings of 4 pairs of endings, and has a work of separation of 3.62 J/m² for this one", "AlGaN₂ ends, before relaxing and in one cell of its face, in Al₂N₂, Ga₂N₂ at 1.6 Å", "HfZrO₄ ends, before relaxing and in one cell of its face, in O, HfO at 0.8 Å, ZrO at 1.5 Å, O₂ at 2.5 Å (the cut goes through a plane of O₂, and leaves it partly filled, with O)", "AlGaN₂'s indices are on its ordered cell's axes, and its (100) is the (11-20) face of its parent wurtzite", "HfZrO₄'s indices are on its ordered cell's axes, and its (001) is the (001) face of its parent baddeleyite"], "other_endings": ["in the same DFT with HfZrO₄ ending in O, ZrO at 0.8 Å, HfO at 1.6 Å, O₂ at 2.5 Å (the cut goes through a plane of O₂, and leaves it partly filled, with O), which ranks 0.02 J/m² behind: valence offset −1.07 eV, conduction offset −0.09 eV, dipole +0.43 eV and work of separation 3.58 J/m², with a bare ionisation energy of 8.19 eV for HfZrO₄ and O–Al nearest across (its joined cell's furthest atom, of O, moved 0.99 Å)", "in the same DFT with AlGaN₂ ending in Ga₂N₂, Al₂N₂ at 1.6 Å, which ranks 0.66 J/m² behind: valence offset −0.93 eV, conduction offset +0.05 eV, dipole +0.36 eV and work of separation 2.97 J/m², with a bare ionisation energy of 6.97 eV for AlGaN₂ and O–Ga nearest across (its joined cell's furthest atom, of O, moved 0.96 Å)", "another pair of endings ties with the first, in this ranking or in the potential's alone, so its values could have come first"], "bonding": "shortest distance across 1.78 Å (O–Al, the film's atom first); contacts within 1.17 times their covalent radii and 0.7 Å of both atoms' shortest: O–Al 7.2 per nm² at 1.78–1.81 Å, Hf–N 3.6 per nm² at 2.20 Å, Zr–N 3.6 per nm² at 2.34 Å", "structure": {"cell_A": [[5.088, 0.0, 0.0], [0.0, 5.435, 0.0], [0.0, 0.0, 51.84]], "symbols": "Ga Ga N N Al Al N N Ga Ga N N Al Al N N Ga Ga N N Al Al N N Ga Ga N N Al Al N N Ga Ga N N Al Al N N Ga Ga N N Al Al N N O O Hf Zr O O O O Zr Hf O O O O Hf Zr O O O O Zr Hf O O O O Hf Zr O O O O Zr Hf O O O O Hf Zr O O O O Zr Hf O O", "substrate_atoms": 48, "positions_from_the_learned_potential_A": [[4.97, 4.7, 6.94], [2.42, 0.74, 6.94], [3.16, 4.48, 6.76], [0.62, 0.95, 6.76], [2.54, 3.6, 8.26], [0.0, 1.84, 8.27], [0.66, 3.59, 8.29], [3.2, 1.85, 8.29], [5.08, 4.53, 9.89], [2.54, 0.91, 9.89], [3.12, 4.48, 9.87], [0.58, 0.95, 9.87], [2.54, 3.62, 11.44], [5.09, 1.82, 11.44], [0.65, 3.58, 11.44], [3.19, 1.85, 11.44], [5.09, 4.52, 13.01], [2.54, 0.92, 13.01], [3.12, 4.49, 13.01], [0.58, 0.94, 13.01], [2.54, 3.62, 14.58], [5.09, 1.82, 14.58], [0.66, 3.58, 14.58], [3.2, 1.85, 14.58], [5.09, 4.52, 16.15], [2.54, 0.92, 16.15], [3.12, 4.49, 16.15], [0.58, 0.94, 16.15], [2.54, 3.62, 17.72], [5.09, 1.82, 17.72], [0.66, 3.58, 17.72], [3.2, 1.85, 17.72], [0.0, 4.52, 19.29], [2.55, 0.91, 19.29], [3.13, 4.49, 19.29], [0.59, 0.94, 19.27], [2.55, 3.61, 20.86], [5.09, 1.81, 20.82], [0.66, 3.58, 20.87], [3.2, 1.84, 20.86], [0.03, 4.52, 22.45], [2.54, 0.9, 22.46], [3.15, 4.49, 22.43], [0.59, 0.93, 22.35], [2.57, 3.57, 23.93], [5.08, 1.82, 23.89], [0.67, 3.58, 24.08], [3.22, 1.82, 24.0], [3.28, 2.67, 45.08], [0.98, 5.28, 44.69], [4.49, 3.96, 44.17], [2.15, 1.31, 43.98], [0.65, 2.58, 43.5], [3.72, 0.16, 43.08], [3.43, 3.08, 42.53], [1.51, 0.71, 41.94], [4.9, 1.88, 41.62], [2.65, 4.58, 41.28], [0.96, 3.46, 40.98], [4.21, 0.27, 40.34], [3.76, 2.9, 40.02], [1.94, 5.16, 39.3], [0.2, 4.09, 39.09], [3.08, 1.36, 38.68], [1.33, 2.45, 38.47], [4.65, 0.2, 37.7], [4.16, 3.04, 37.5], [2.4, 0.79, 36.73], [0.64, 1.87, 36.52], [3.53, 4.58, 36.11], [1.78, 3.51, 35.9], [5.08, 0.3, 35.14], [4.59, 2.94, 34.94], [2.8, 5.17, 34.18], [1.05, 4.1, 33.96], [3.94, 1.38, 33.56], [2.18, 2.46, 33.35], [0.42, 0.21, 32.58], [5.02, 3.06, 32.38], [3.26, 0.8, 31.61], [1.5, 1.88, 31.4], [4.38, 4.59, 30.99], [2.64, 3.52, 30.78], [0.83, 0.34, 30.03], [0.37, 2.97, 29.77], [3.64, 5.19, 29.09], [1.92, 4.09, 28.81], [4.77, 1.38, 28.45], [3.03, 2.51, 28.16], [1.22, 0.15, 27.48], [0.73, 2.99, 27.11], [3.93, 0.69, 26.64], [2.36, 1.77, 26.17], [0.02, 4.56, 25.94], [3.17, 3.82, 25.63], [0.87, 0.81, 25.08]], "relaxed_positions_A": [[4.97, 4.7, 6.94], [2.42, 0.74, 6.94], [3.16, 4.48, 6.76], [0.62, 0.95, 6.76], [2.54, 3.6, 8.26], [0.0, 1.84, 8.27], [0.66, 3.59, 8.29], [3.2, 1.85, 8.29], [5.08, 4.53, 9.89], [2.54, 0.91, 9.89], [3.12, 4.48, 9.87], [0.58, 0.95, 9.87], [2.54, 3.62, 11.44], [5.09, 1.82, 11.44], [0.65, 3.58, 11.44], [3.19, 1.85, 11.44], [5.09, 4.52, 13.01], [2.54, 0.92, 13.01], [3.12, 4.49, 13.01], [0.58, 0.94, 13.01], [2.54, 3.62, 14.58], [5.09, 1.82, 14.58], [0.66, 3.58, 14.58], [3.2, 1.85, 14.58], [5.09, 4.52, 16.15], [2.54, 0.92, 16.15], [3.12, 4.49, 16.15], [0.58, 0.94, 16.15], [2.54, 3.62, 17.72], [5.09, 1.82, 17.72], [0.66, 3.58, 17.72], [3.2, 1.85, 17.72], [0.0, 4.52, 19.3], [2.54, 0.91, 19.29], [3.13, 4.49, 19.3], [0.59, 0.94, 19.27], [2.55, 3.61, 20.86], [5.08, 1.81, 20.83], [0.66, 3.58, 20.88], [3.2, 1.84, 20.87], [0.02, 4.52, 22.46], [2.54, 0.9, 22.47], [3.15, 4.49, 22.44], [0.59, 0.93, 22.36], [2.57, 3.57, 23.94], [5.08, 1.82, 23.9], [0.67, 3.58, 24.09], [3.22, 1.81, 24.01], [3.29, 2.67, 45.08], [0.99, 5.28, 44.7], [4.5, 3.96, 44.17], [2.16, 1.31, 43.98], [0.65, 2.59, 43.51], [3.72, 0.16, 43.08], [3.43, 3.08, 42.53], [1.52, 0.71, 41.94], [4.91, 1.88, 41.63], [2.66, 4.59, 41.28], [0.96, 3.46, 40.98], [4.21, 0.27, 40.34], [3.77, 2.9, 40.03], [1.95, 5.16, 39.3], [0.2, 4.09, 39.09], [3.09, 1.37, 38.68], [1.33, 2.45, 38.47], [4.66, 0.2, 37.7], [4.17, 3.04, 37.5], [2.4, 0.79, 36.73], [0.65, 1.87, 36.52], [3.53, 4.58, 36.12], [1.79, 3.51, 35.9], [5.08, 0.3, 35.14], [4.6, 2.94, 34.94], [2.81, 5.17, 34.18], [1.06, 4.1, 33.97], [3.95, 1.38, 33.56], [2.19, 2.46, 33.35], [0.43, 0.21, 32.58], [5.03, 3.06, 32.38], [3.26, 0.8, 31.61], [1.5, 1.88, 31.4], [4.39, 4.59, 31.0], [2.64, 3.52, 30.78], [0.84, 0.34, 30.03], [0.37, 2.98, 29.78], [3.65, 5.19, 29.09], [1.94, 4.1, 28.82], [4.78, 1.39, 28.46], [3.04, 2.51, 28.17], [1.23, 0.15, 27.48], [0.73, 3.0, 27.12], [3.94, 0.7, 26.64], [2.36, 1.77, 26.18], [0.02, 4.56, 25.95], [3.18, 3.82, 25.63], [0.87, 0.81, 25.08]], "largest_force_eV_per_A": 0.029}, "notes_on_the_results": {"warnings": ["HfZrO₄'s bare levels, and so the dipole, are those of its partly filled plane, and may be far from a real surface's. So may the line-up, where the crystals hardly bond."]}, "run_times": ["structure search with the learned potential PET-MAD and D3 (96 atoms): 257 s on 16 vCPUs (AMD EPYC).", "r²SCAN+rVV10 potentials and edges of a bulk crystal in our DFT code, 2 runs (8 to 12 atoms): 5 to 6 s each on 16 vCPUs (AMD EPYC).", "HSE06 band edges of a bulk crystal in our DFT code, 2 runs (8 to 12 atoms): 7 to 9 s each on 16 vCPUs (AMD EPYC).", "r²SCAN+rVV10 relaxation of a slab in our DFT code, 7 runs (48 to 96 atoms): 27 to 239 s each on 16 vCPUs (AMD EPYC, Intel Xeon).", "r²SCAN+rVV10 single point of a slab in our DFT code, 7 runs (48 to 96 atoms): 17 to 74 s each on 16 vCPUs (AMD EPYC)."]}